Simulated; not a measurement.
{"material": "Imma BaAg₂(121) on Fm-3m PbSe(100)", "family": "metals on semiconductors and insulators", "design": {"substrate": "PbSe", "film": "BaAg2", "fit": 1}, "method": "One abrupt interface between two stoichiometric slabs in vacuum, at 0 K, with the film strained to the substrate. Indices are on the axes of each space group's standard setting. Each crystal was relaxed beforehand in r²SCAN+rVV10 in VASP. The learned potential PET-MAD ranked its faces and endings, and with D3 chose the arrangement, and but for magnetic metals and some other magnets set the film's thinning and inner displacements and each slab's far face, which DFT holds as they are. r²SCAN+rVV10 in our DFT code (PAW, 480 eV, dipole correction) relaxed up to 6 Å on each side of the interface, and the same atoms of each slab alone, for up to three pairs of endings. The values are those of the pair with the highest work of separation less the cost of its two cuts, which is the potential's less what the bare slabs gain in DFT. Band edges are those of the unstrained bulk crystals in HSE06, plus any spin–orbit shift, lined up by the atoms' potentials in each slab's middle, and followed to the interface along any field there. The spin–orbit shifts of PbSe are HSE06's own, on that build. They're how far the whole zone's edges move, against the mean potential, when the coupling is turned on.", "check_against_measurements": {"summary": "The barriers were compared with published measurements on 249 pairs, whatever face was measured and with a pair's two barriers related by its measured gap, and were 0.45 eV off for electrons and 0.53 for holes (root mean square), with the largest misses on wide gaps. Their differences between two substrates under one metal beat predicting none, though for electrons only narrowly without the gaps of over 5 eV, but those between two metals on one substrate didn't: they were 0.44 eV off against 0.38, though 70% of those measured at 0.2 eV or more had the right sign. The works were compared with those of 62 pairs, mostly from liquid drops on ceramics or glass and then raised by 28% (the median by which the solid metals' calculated surface energies exceed their liquids' measured surface tensions), and were 0.76 J/m² too high on average, most of all on nitrides, SiC and diamond, and their differences were worse than predicting none (1.04 against 0.54 J/m²). The dipole is unchecked. Where two metals' barriers were calculated to differ by 0.65 eV or more, the measured difference was typically a third of that, so a ranking of metals is the calculation's, and may not hold in real contacts. The 25 electron barriers that were calculated at 0.6 eV or less, with 1.5 eV or more for holes, were 0.5 eV too low on average. About a fifth of the library was added after this comparison: most of its magnets, ordered alloys and semimetals, every crystal of over 24 atoms, and those with Pr, Nd or a noble gas. Eleven electron barriers with those metals, seven of them Cr's, were then 0.77 eV off, or 0.43 without Cr on BN, which was 2.2 eV too low. Three more were stopped unfinished.", "properties": {"electron barrier": {"bar": "missed, with an error in a change of substrate of 0.63 eV, against a bar of 0.40 and 1.31 for predicting no change", "least_change_taken_as_resolved": "0.65 eV"}, "hole barrier": {"bar": "missed, with an error in a change of substrate of 0.80 eV, against a bar of 0.40 and 1.71 for predicting no change", "least_change_taken_as_resolved": "0.8 eV"}}, "failed": {"a barrier's change between two metals on one substrate": "an error of 0.44 eV, against a bar of 0.40 and 0.38 for predicting no change", "work of separation": "an error in a change of 1.04 J/m², against a bar of 0.45 and 0.54 for predicting no change"}}, "known_limit": "Against measurements of liquid metals on crystals with a gap, this method's works of separation did worse than predicting no change. They are those of ideal, clean faces, and can be many times the measured ones, above all on diamond, SiC and nitrides. Our DFT code often warns that a k-mesh, which is shifted off Γ, lacks the crystal's symmetry. For 107 bulk crystals with that warning, the HSE06 gaps were within 0.1 eV of VASP's. Its effect on the slabs is untested.", "warnings": ["Nothing tests how far the two crystals would react in time, or whether this interface could be grown. Other faces, endings or oxygen contents can give very different values."], "caution": "Some of these results are doubtful; see the notes after them.", "substrate": {"formula": "PbSe", "space_group": "Fm-3m", "lattice_lengths_A": [6.145, 6.145, 6.145], "face": "(100)", "cells_in_the_ending": 1, "outer_planes_before_relaxing": "PbSe, PbSe at 3.1 Å", "on_the_relaxed_bare_face": "each element's outermost atom lies at a depth of 0.0 Å for Se and 0.1 Å for Pb", "hse06_gap_eV": 0.15, "r2scan_rvv10_gap_without_spin_orbit_coupling_eV": 0.57, "spin_orbit_coupling_included": true, "bare_ionisation_energy_eV": 4.52, "bare_electron_affinity_eV": 4.36}, "film": {"formula": "BaAg2", "space_group": "Imma", "lattice_lengths_A": [4.95, 7.989, 8.359], "face": "(121)", "cells_in_the_ending": 1, "outer_planes_before_relaxing": "Ag, Ba₂Ag₂ at 0.8 Å, Ag at 1.6 Å, Ag at 2.9 Å", "on_the_relaxed_bare_face": "each element's outermost atom lies at a depth of 0.0 Å for Ag and 0.2 Å for Ba", "note": "The lattice lengths are the unstrained crystal's, and the bare levels the strained film's.", "bare_work_function_eV": 2.63}, "fit": "1 cell of BaAg₂(121) on 3 of PbSe(100), with [1-11] along [001], in 56.6 Å² and 72 atoms; the film is strained by +3.4% and −3.4% in the plane and +0.0% along its normal", "values": {"electron_barrier_eV": null, "hole_barrier_eV": null, "work_of_separation_J_per_m2": 0.91, "shortest_distance_across_A": 2.85, "interface_dipole_eV": null}, "standard_errors": {"electron_barrier_eV": null, "hole_barrier_eV": null, "interface_dipole_eV": null}, "definitions": {"electron_barrier_eV": "The substrate's conduction edge less the Fermi level.", "hole_barrier_eV": "The Fermi level less the substrate's valence edge.", "work_of_separation_J_per_m2": "The energy to part the interface into two relaxed slabs, with the film still strained.", "shortest_distance_across_A": "The shortest distance between an atom of the substrate and one of the film.", "interface_dipole_eV": "How far joining raises the film's levels against the substrate's, from where a common vacuum level puts them.", "standard_errors": "Rough allowances for tied endings, a field in a slab, charge in r²SCAN's bands or a semimetal's gap on the k-mesh. They aren't statistical, and leave out the method's own error."}, "search": ["the learned potential PET-MAD, with D3's dispersion, relaxed 32 placings, and has a work of separation of 0.85 J/m² for this one", "PbSe ends, before relaxing and in one cell of its face, in PbSe, PbSe at 3.1 Å", "BaAg₂ ends, before relaxing and in one cell of its face, in Ag, Ba₂Ag₂ at 0.8 Å, Ag at 1.6 Å, Ag at 2.9 Å"], "other_endings": [], "bonding": "shortest distance across 2.85 Å (Ag–Se, the film's atom first); contacts within 1.17 times their covalent radii and 0.7 Å of both atoms' shortest: Ag–Se 1.8 per nm² at 2.85 Å, Ag–Pb 5.3 per nm² at 3.01–3.28 Å, Ba–Se 3.5 per nm² at 3.21–3.32 Å, Ba–Pb 3.5 per nm² at 3.67–3.71 Å", "structure": {"cell_A": [[4.345, 4.345, 0.0], [-8.69, 4.345, 0.0], [0.0, 0.0, 48.0]], "symbols": "Pb Se Pb Se Pb Se Pb Se Pb Se Pb Se Pb Se Pb Se Pb Se Pb Se Pb Se Pb Se Pb Se Pb Se Pb Se Pb Se Pb Se Pb Se Pb Se Pb Se Pb Se Pb Se Pb Se Pb Se Ag Ag Ba Ba Ag Ag Ag Ag Ba Ba Ag Ag Ag Ag Ba Ba Ag Ag Ag Ag Ba Ba Ag Ag", "substrate_atoms": 48, "positions_from_the_learned_potential_A": [[-2.18, 6.52, 7.17], [-4.35, 4.34, 7.15], [-4.35, 4.34, 10.05], [-2.18, 6.51, 10.05], [-2.17, 6.52, 13.26], [-4.35, 4.35, 13.26], [-4.35, 4.35, 16.33], [-2.17, 6.52, 16.33], [-2.17, 6.52, 19.4], [-4.35, 4.35, 19.4], [-4.35, 4.35, 22.47], [-2.17, 6.52, 22.47], [-2.15, 6.47, 25.51], [-4.36, 4.34, 25.55], [-4.31, 4.22, 28.76], [-2.19, 6.51, 28.56], [2.17, 2.17, 7.17], [-4.35, 8.68, 7.15], [4.34, 4.34, 10.05], [2.17, 2.17, 10.05], [2.17, 2.17, 13.26], [0.0, 0.0, 13.26], [0.0, 0.0, 16.33], [2.17, 2.17, 16.33], [2.17, 2.17, 19.4], [0.0, 0.0, 19.4], [0.0, 0.0, 22.47], [2.17, 2.17, 22.47], [-6.45, 6.56, 25.58], [-8.62, 4.4, 25.67], [-8.47, 4.49, 28.48], [2.24, 2.32, 28.64], [-2.18, 2.17, 7.17], [-0.0, 4.34, 7.15], [-0.0, 4.34, 10.05], [-2.18, 2.17, 10.05], [-2.17, 2.17, 13.26], [0.0, 4.35, 13.26], [0.0, 4.35, 16.33], [-2.17, 2.17, 16.33], [-2.17, 2.17, 19.4], [0.0, 4.35, 19.4], [0.0, 4.35, 22.47], [-2.17, 2.17, 22.47], [-2.26, 2.17, 25.55], [-0.05, 4.28, 25.65], [-0.27, 4.21, 28.67], [-2.21, 2.05, 28.57], [-4.82, 6.87, 40.85], [-0.7, 4.32, 40.33], [-3.9, 3.39, 40.63], [0.9, 1.24, 40.38], [2.04, 4.58, 40.14], [-2.46, 6.33, 39.52], [-1.48, 2.35, 38.35], [-6.06, 4.0, 37.7], [-5.03, 7.41, 37.57], [0.01, 5.27, 37.31], [-3.28, 4.4, 37.39], [0.77, 1.63, 36.73], [-2.5, 6.3, 35.34], [1.54, 3.56, 34.68], [-1.75, 2.71, 34.77], [-5.42, 4.86, 34.5], [-4.37, 8.31, 34.38], [-0.22, 5.63, 33.69], [0.72, 1.66, 32.6], [-3.82, 3.4, 31.88], [-2.7, 6.66, 31.73], [2.22, 4.58, 31.35], [-1.03, 3.68, 31.66], [-5.78, 5.36, 31.11]], "relaxed_positions_A": [[-2.18, 6.52, 7.17], [-4.35, 4.34, 7.15], [-4.35, 4.34, 10.05], [-2.18, 6.51, 10.05], [-2.17, 6.52, 13.26], [-4.35, 4.35, 13.26], [-4.35, 4.35, 16.33], [-2.17, 6.52, 16.33], [-2.17, 6.52, 19.4], [-4.35, 4.35, 19.4], [-4.35, 4.35, 22.47], [-2.17, 6.52, 22.47], [-2.15, 6.48, 25.52], [-4.36, 4.34, 25.54], [-4.33, 4.23, 28.72], [-2.18, 6.51, 28.57], [2.17, 2.17, 7.17], [-4.35, 8.68, 7.15], [4.34, 4.34, 10.05], [2.17, 2.17, 10.05], [2.17, 2.17, 13.26], [0.0, 0.0, 13.26], [0.0, 0.0, 16.33], [2.17, 2.17, 16.33], [2.17, 2.17, 19.4], [0.0, 0.0, 19.4], [0.0, 0.0, 22.47], [2.17, 2.17, 22.47], [-6.46, 6.56, 25.58], [-8.64, 4.4, 25.62], [-8.47, 4.49, 28.51], [2.24, 2.3, 28.64], [-2.18, 2.17, 7.17], [-0.0, 4.34, 7.15], [-0.0, 4.34, 10.05], [-2.18, 2.17, 10.05], [-2.17, 2.17, 13.26], [0.0, 4.35, 13.26], [0.0, 4.35, 16.33], [-2.17, 2.17, 16.33], [-2.17, 2.17, 19.4], [0.0, 4.35, 19.4], [0.0, 4.35, 22.47], [-2.17, 2.17, 22.47], [-2.24, 2.15, 25.56], [-0.03, 4.31, 25.59], [-0.29, 4.19, 28.7], [-2.24, 2.06, 28.6], [-4.79, 6.89, 40.86], [-0.68, 4.34, 40.34], [-3.87, 3.41, 40.64], [0.92, 1.26, 40.39], [2.07, 4.6, 40.15], [-2.44, 6.35, 39.53], [-1.45, 2.37, 38.35], [-6.04, 4.02, 37.71], [-5.01, 7.43, 37.58], [0.04, 5.29, 37.32], [-3.25, 4.42, 37.39], [0.79, 1.65, 36.73], [-2.5, 6.32, 35.36], [1.55, 3.55, 34.66], [-1.73, 2.71, 34.76], [-5.4, 4.84, 34.49], [-4.37, 8.31, 34.38], [-0.24, 5.63, 33.69], [0.71, 1.64, 32.59], [-3.82, 3.38, 31.85], [-2.7, 6.67, 31.73], [2.2, 4.58, 31.36], [-1.03, 3.65, 31.65], [-5.77, 5.38, 31.1]], "largest_force_eV_per_A": 0.048}, "notes_on_the_results": {"warnings": ["Spin–orbit coupling may close or invert PbSe's gap, so its edges may be out by a few tenths of an eV.", "The Fermi level has reached r²SCAN's own conduction band, whose carriers hold it back, so the barriers are less sure. The edges are read just behind the relaxed atoms.", "The comparison with measurements had no search of the whole zone, and took every spin–orbit shift from r²SCAN, so it doesn't test how the edges of PbSe are found here."], "why_null": "Values of electron_barrier_eV, hole_barrier_eV and interface_dipole_eV that aren't known to be sound are left out."}, "run_times": ["structure search with the learned potential PET-MAD and D3 (72 atoms): 110 s on 16 vCPUs (AMD EPYC).", "r²SCAN+rVV10 potentials and edges of a bulk crystal in our DFT code (2 atoms): 4 s on 16 vCPUs (AMD EPYC).", "HSE06 band edges of a bulk crystal in our DFT code (2 atoms): 6 s on 16 vCPUs (AMD EPYC).", "r²SCAN+rVV10 relaxation of a slab in our DFT code, 3 runs (24 to 72 atoms): 38 to 190 s each on 16 vCPUs (AMD EPYC, Intel Xeon).", "r²SCAN+rVV10 single point of a slab in our DFT code, 3 runs (24 to 72 atoms): 47 to 214 s each on 16 vCPUs (Intel Xeon).", "HSE06 band edges of PbSe, at listed points and over the zone, in our DFT code (2 atoms): 9 s on 16 vCPUs (Intel Xeon).", "HSE06 band edges of PbSe over the zone, without and with spin–orbit coupling, each started from r²SCAN, in our DFT code (2 atoms): 41 s on 16 vCPUs (Intel Xeon)."]}